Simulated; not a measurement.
{"material": "Ia-3d Y₃Al₅O₁₂(110) on Pa-3 ZnSe₂(110)", "family": "junctions of semiconductors and insulators", "design": {"substrate": "ZnSe2", "film": "Y3Al5O12", "fit": 1}, "method": "One abrupt interface between two stoichiometric slabs in vacuum, at 0 K, with the film strained to the substrate. Indices are on the axes of each space group's standard setting. Each crystal was relaxed beforehand in r²SCAN+rVV10 in VASP. The learned potential PET-MAD ranked its faces and endings, and with D3 chose the arrangement, and but for magnetic metals and some other magnets set the film's thinning and inner displacements and each slab's far face, which DFT holds as they are. r²SCAN+rVV10 in our DFT code (PAW, 480 eV, dipole correction) relaxed up to 6 Å on each side of the interface, and the same atoms of each slab alone, for up to three pairs of endings. The values are those of the pair with the highest work of separation less the cost of its two cuts, which is the potential's less what the bare slabs gain in DFT. That pair's bare film is then compared, by its shape, with a table, made once beforehand, of the substrates that this library's calculations relaxed for the same cut of its face. Here the most like of them lies clearly above the lowest in a cell that tiles this one, of those with no more paired anions. So the film is also started from that lowest slab, strained to fit, and relaxed and run in the same way as the search's. It ends 0.14 J/m² lower, so the work of separation, the film's bare levels and the dipole are that film's. The field that carries the film's band edges to the interface in the joined cell is still fitted with the search's own film. Band edges are those of the unstrained bulk crystals in HSE06, plus any spin–orbit shift, lined up by the atoms' potentials in each slab's middle, and followed to the interface along any field there. The spin–orbit shifts of ZnSe₂ and Y₃Al₅O₁₂ are from r²SCAN in VASP. A bare slab's levels follow its field only until a band edge reaches the Fermi level, but the dipole follows it all the way, as the joined cell's levels do.", "check_against_measurements": {"summary": "The valence offsets were compared with published measurements on 103 pairs, whatever face was measured, and the conduction offsets on 40, many of them derived from measured gaps. They were 0.91 and 0.93 eV off (root mean square). Half of the valence offsets were within 0.38 eV, but 19 missed by over 1 eV, and the worst by 3.9 eV. Sorted afterwards, those with a face that is said to be made neutral by a partly filled plane, or with a warning of a field, did no better than predicting no change, and those with a gap of over 6 eV were about 1.2 eV off. The work and the dipole are unchecked. About a fifth of the library was added after this comparison: most of its magnets, ordered alloys and semimetals, every crystal of over 24 atoms, and those with Pr, Nd or a noble gas.", "properties": {"valence offset": {"bar": "missed, with a mean error in a change of 0.92 eV, against a bar of 0.35 and 1.76 for predicting no change", "least_change_taken_as_resolved": "0.95 eV"}, "conduction offset": {"bar": "missed, with a mean error in a change of 0.70 eV, against a bar of 0.35 and 1.42 for predicting no change", "least_change_taken_as_resolved": "0.95 eV"}}}, "warnings": ["Only those faces of Y₃Al₅O₁₂ that have small cells were tried, so it may have one of lower energy.", "Nothing tests how far the two crystals would react in time, or whether this interface could be grown. Other faces, endings or oxygen contents can give very different values."], "caution": "Some of these results are doubtful; see the notes after them.", "substrate": {"formula": "ZnSe2", "space_group": "Pa-3", "lattice_lengths_A": [6.28, 6.28, 6.28], "face": "(110)", "cells_in_the_ending": 1, "outer_planes_before_relaxing": "Se, Zn₂Se₂ at 1.0 Å, Se₂ at 2.1 Å (the cut goes through a plane of Se₂, and leaves it partly filled, with Se)", "on_the_relaxed_bare_face": "each element's outermost atom lies at a depth of 0.0 Å for Se and 1.4 Å for Zn", "hse06_gap_eV": 1.65, "r2scan_rvv10_gap_without_spin_orbit_coupling_eV": 1.12, "spin_orbit_coupling_included": true, "bare_ionisation_energy_eV": null, "bare_electron_affinity_eV": null}, "film": {"formula": "Y3Al5O12", "space_group": "Ia-3d", "lattice_lengths_A": [11.98, 11.98, 11.98], "face": "(110)", "cells_in_the_ending": 1, "outer_planes_before_relaxing": "O, YAl at 0.4 Å, O₃ at 1.0 Å, Y₂Al₂O₄ at 1.6 Å (the cut goes through a plane of O₄, and leaves it partly filled, with O)", "on_the_relaxed_bare_face": "each element's outermost atom lies at a depth of 0.0 Å for O, 0.6 Å for Y and 0.6 Å for Al", "note": "The lattice lengths are the unstrained crystal's, and the bare levels the strained film's.", "hse06_gap_eV": 6.25, "r2scan_rvv10_gap_without_spin_orbit_coupling_eV": 5.06, "spin_orbit_coupling_included": true, "bare_ionisation_energy_eV": 7.64, "bare_electron_affinity_eV": 1.39}, "fit": "1 cell of Y₃Al₅O₁₂(110) on 2 of ZnSe₂(110), with [1-1-1] along [1-11], in 111.5 Å² and 320 atoms; the film is strained by +4.8% and +4.8% in the plane and −2.8% along its normal", "values": {"valence_offset_eV": -2.99, "conduction_offset_eV": 1.6, "work_of_separation_J_per_m2": 1.09, "shortest_distance_across_A": 1.8, "interface_dipole_eV": -1.29, "alignment": "straddling (type I), with the lower conduction edge in ZnSe₂ and the higher valence edge in ZnSe₂"}, "standard_errors": {}, "definitions": {"valence_offset_eV": "The film's valence edge less the substrate's.", "conduction_offset_eV": "The film's conduction edge less the substrate's.", "work_of_separation_J_per_m2": "The energy to part the interface into two relaxed slabs, with the film still strained.", "shortest_distance_across_A": "The shortest distance between an atom of the substrate and one of the film.", "interface_dipole_eV": "How far joining raises the film's levels against the substrate's, from where a common vacuum level puts them."}, "search": ["the learned potential PET-MAD, with D3's dispersion, relaxed 32 placings, and has a work of separation of 1.24 J/m² for this one, against its own bare slabs", "ZnSe₂ ends, before relaxing and in one cell of its face, in Se, Zn₂Se₂ at 1.0 Å, Se₂ at 2.1 Å (the cut goes through a plane of Se₂, and leaves it partly filled, with Se)", "Y₃Al₅O₁₂ ends, before relaxing and in one cell of its face, in O, YAl at 0.4 Å, O₃ at 1.0 Å, Y₂Al₂O₄ at 1.6 Å (the cut goes through a plane of O₄, and leaves it partly filled, with O)"], "other_endings": [], "bonding": "shortest distance across 1.80 Å (O–Se, the film's atom first); contacts within 1.17 times their covalent radii and 0.7 Å of both atoms' shortest: O–Se 0.9 per nm² at 1.80 Å, O–Zn 1.8 per nm² at 1.89–1.97 Å, Al–Se 2.7 per nm² at 2.52–2.72 Å, Y–Se 3.6 per nm² at 2.88–3.41 Å", "structure": {"cell_A": [[6.28, 8.881, 0.0], [-6.28, 8.881, 0.0], [0.0, 0.0, 57.6]], "symbols": "Se Zn Zn Se Se Se Se Zn Zn Se Se Se Se Zn Zn Se Se Se Se Zn Zn Se Se Se Se Zn Zn Se Se Se Se Zn Zn Se Se Se Se Zn Zn Se Se Se Se Zn Zn Se Se Se Se Zn Zn Se Se Se Se Zn Zn Se Se Se Se Zn Zn Se Se Se Se Zn Zn Se Se Se Se Zn Zn Se Se Se Se Zn Zn Se Se Se Se Zn Zn Se Se Se Se Zn Zn Se Se Se Se Zn Zn Se Se Se Se Zn Zn Se Se Se Se Zn Zn Se Se Se Se Zn Zn Se Se Se O Y Al O O O Y Y Al Al O O O O O O O O Al Al Al Al O O O O O O O O Y Y Al Al O O O O Y Y Al Al O O O O Y Y Al Al O O O O O O O O Al Al Al Al O O O O O O O O Y Y Al Al O O O O Y Y Al Al O O O O Y Y Al Al O O O O O O O O Al Al Al Al O O O O O O O O Y Y Al Al O O O O Y Y Al Al O O O O Y Y Al Al O O O O O O O O Al Al Al Al O O O O O O O O Y Y Al Al O O O O Y Y Al Al O O O O Y Y Al Al O O O O O O O O Al Al Al Al O O O O O O O O Y Y Al Al O O O Y Al O", "substrate_atoms": 120, "positions_from_the_learned_potential_A": [[-1.01, 15.54, 7.16], [-3.04, 11.18, 8.65], [3.23, 6.68, 8.5], [-0.76, 10.22, 8.07], [0.81, 3.15, 8.14], [0.6, 6.74, 8.93], [-2.41, 13.4, 9.54], [6.22, 8.94, 10.23], [0.17, 4.4, 10.31], [-3.9, 9.81, 10.49], [3.82, 7.94, 10.54], [2.46, 4.44, 11.46], [-0.67, 11.11, 11.67], [3.14, 6.66, 12.65], [-3.14, 11.1, 12.65], [-0.68, 14.58, 12.65], [0.68, 7.63, 12.65], [0.68, 2.22, 13.62], [-2.46, 8.88, 13.91], [0.0, 4.44, 14.87], [0.0, 0.0, 14.87], [2.46, 5.41, 14.87], [-2.46, 12.36, 14.87], [-3.82, 8.88, 15.84], [-0.68, 15.54, 16.13], [-3.14, 11.1, 17.09], [3.14, 6.66, 17.09], [-0.68, 10.14, 17.09], [0.68, 3.19, 17.09], [0.68, 6.66, 18.06], [-2.46, 13.32, 18.35], [0.0, 0.0, 19.31], [0.0, 4.44, 19.31], [-3.82, 9.85, 19.31], [3.82, 7.91, 19.31], [2.46, 4.44, 20.28], [-0.68, 11.1, 20.57], [3.14, 6.66, 21.53], [-3.14, 11.1, 21.53], [-0.68, 14.58, 21.53], [0.68, 7.63, 21.53], [0.68, 2.22, 22.5], [-2.46, 8.88, 22.79], [0.04, 4.42, 23.79], [-6.19, 8.85, 23.71], [2.46, 5.45, 23.78], [-2.46, 12.41, 23.77], [-3.79, 8.92, 24.75], [-0.71, 15.56, 24.94], [-3.12, 11.48, 26.02], [3.19, 6.89, 25.9], [-0.82, 10.17, 25.89], [0.68, 3.22, 26.08], [0.72, 6.48, 26.99], [-2.55, 12.94, 27.97], [6.0, 9.07, 28.03], [-0.52, 4.48, 28.63], [-4.05, 9.17, 28.85], [3.84, 7.84, 28.17], [0.25, 2.26, 29.43], [-1.01, 6.66, 7.16], [3.24, 11.18, 8.65], [-3.05, 6.68, 8.5], [-0.76, 1.34, 8.07], [0.81, 12.03, 8.14], [0.6, 15.62, 8.93], [-2.41, 4.52, 9.54], [-0.06, 8.94, 10.23], [0.17, 13.28, 10.31], [2.38, 9.81, 10.49], [-2.46, 7.94, 10.54], [2.46, 13.32, 11.46], [-0.67, 2.23, 11.67], [-3.14, 6.66, 12.65], [3.14, 11.1, 12.65], [-0.68, 5.69, 12.65], [0.68, 16.51, 12.65], [0.68, 11.1, 13.62], [3.82, 8.88, 13.91], [0.0, 13.32, 14.87], [0.0, 8.88, 14.87], [-3.82, 5.41, 14.87], [3.82, 12.36, 14.87], [2.46, 8.88, 15.84], [-0.68, 6.66, 16.13], [3.14, 11.1, 17.09], [-3.14, 6.66, 17.09], [-0.68, 1.25, 17.09], [0.68, 12.07, 17.09], [0.68, 15.54, 18.06], [-2.46, 4.44, 18.35], [0.0, 8.88, 19.31], [0.0, 13.32, 19.31], [2.46, 9.85, 19.31], [-2.46, 7.91, 19.31], [2.46, 13.32, 20.28], [-0.68, 2.22, 20.57], [-3.14, 6.66, 21.53], [3.14, 11.1, 21.53], [-0.68, 5.69, 21.53], [0.68, 16.51, 21.53], [0.68, 11.1, 22.5], [3.82, 8.88, 22.79], [0.01, 13.32, 23.7], [-0.03, 8.85, 23.73], [-3.8, 5.42, 23.79], [-2.44, 3.49, 23.75], [2.44, 8.95, 24.68], [-0.64, 6.58, 25.04], [3.27, 11.1, 25.96], [-3.11, 6.7, 25.98], [-0.62, 1.27, 25.85], [0.68, 12.0, 25.81], [0.61, 15.61, 26.89], [-2.63, 4.34, 27.33], [-0.0, 8.75, 27.75], [-0.23, 13.42, 27.65], [2.45, 9.76, 27.95], [-2.32, 7.62, 28.15], [1.87, 13.03, 28.94], [-3.29, 5.22, 50.44], [0.9, 6.5, 50.14], [-2.64, 6.49, 49.52], [-2.75, 8.25, 49.83], [-1.04, 3.29, 49.73], [3.63, 9.89, 49.85], [2.98, 12.08, 49.76], [-0.48, 1.22, 49.3], [-3.73, 11.99, 49.06], [-1.31, 9.32, 49.39], [-0.82, 11.0, 49.58], [-4.29, 10.43, 49.22], [2.68, 7.17, 49.26], [-0.97, 5.97, 49.06], [1.67, 4.56, 49.25], [0.13, 8.29, 49.41], [-5.61, 8.23, 48.6], [1.1, 12.99, 48.57], [-0.51, 12.22, 48.39], [2.96, 8.84, 48.55], [-0.78, 4.25, 48.23], [-3.86, 8.76, 48.35], [-1.99, 9.11, 47.76], [-2.38, 12.42, 48.09], [-2.6, 3.95, 47.73], [4.58, 8.87, 47.67], [2.17, 10.15, 47.53], [-0.23, 2.51, 47.44], [-1.16, 14.83, 47.43], [-3.49, 6.71, 47.84], [2.95, 5.62, 47.56], [-0.3, 7.54, 47.22], [2.23, 13.88, 47.49], [-0.47, 16.47, 47.41], [-0.01, 5.21, 46.88], [1.91, 7.48, 46.82], [-4.26, 9.4, 46.58], [-0.23, 11.86, 46.64], [4.08, 10.79, 46.29], [-2.21, 10.71, 46.14], [0.95, 1.91, 46.23], [1.0, 10.63, 46.28], [2.17, 3.12, 45.86], [-0.12, 9.36, 45.8], [0.08, 16.39, 45.71], [1.83, 14.03, 45.77], [-3.79, 7.41, 45.38], [-0.62, 14.14, 45.3], [2.55, 7.4, 45.2], [-0.63, 5.22, 45.25], [-1.25, 6.92, 45.23], [3.17, 5.7, 45.23], [2.17, 11.22, 45.06], [-0.26, 1.39, 45.06], [3.78, 8.66, 44.88], [-1.87, 3.96, 44.88], [-1.88, 12.3, 44.41], [-2.49, 9.2, 44.41], [-0.62, 8.53, 44.23], [2.52, 12.97, 44.23], [2.52, 4.09, 44.23], [5.66, 8.53, 44.23], [0.65, 4.76, 44.05], [1.26, 7.86, 44.05], [-5.01, 8.4, 43.58], [0.64, 13.1, 43.58], [-3.4, 5.84, 43.4], [-0.97, 15.66, 43.4], [-0.04, 10.14, 43.28], [-4.33, 11.36, 43.28], [2.54, 9.65, 43.21], [-0.63, 2.97, 43.21], [-3.77, 9.65, 43.23], [-0.61, 11.85, 43.23], [5.04, 9.59, 42.76], [3.15, 11.91, 42.76], [2.92, 4.99, 42.57], [-1.01, 7.63, 42.57], [0.95, 15.19, 42.17], [0.95, 6.31, 42.17], [4.08, 6.31, 42.17], [-2.18, 6.31, 42.17], [2.92, 7.62, 41.77], [-1.01, 5.0, 41.77], [-1.24, 11.9, 41.58], [-3.14, 9.6, 41.58], [-3.75, 11.85, 41.13], [-0.62, 9.65, 41.14], [2.51, 11.85, 41.11], [5.68, 9.65, 41.11], [-0.03, 2.48, 41.07], [1.94, 10.14, 41.07], [-3.39, 6.79, 40.94], [-0.98, 14.71, 40.94], [1.27, 13.11, 40.77], [-5.64, 8.39, 40.77], [0.65, 7.85, 40.29], [1.26, 4.77, 40.29], [-0.62, 4.09, 40.11], [-3.76, 8.53, 40.11], [-0.62, 12.97, 40.11], [2.52, 8.53, 40.11], [4.4, 9.21, 39.93], [3.79, 12.29, 39.93], [-2.5, 12.83, 39.46], [-1.87, 8.67, 39.46], [-4.12, 10.28, 39.29], [-0.25, 11.22, 39.29], [-1.2, 5.7, 39.15], [3.11, 6.92, 39.15], [2.52, 14.09, 39.09], [-0.61, 16.29, 39.09], [2.54, 5.21, 39.11], [-0.63, 7.41, 39.11], [0.0, 14.04, 38.64], [-4.38, 7.46, 38.64], [2.13, 9.44, 38.45], [-0.22, 3.18, 38.45], [-2.19, 10.75, 38.06], [4.09, 10.75, 38.05], [0.96, 10.75, 38.05], [0.94, 1.87, 38.05], [2.13, 12.07, 37.65], [-0.22, 0.55, 37.65], [0.02, 7.47, 37.46], [1.9, 5.15, 37.46], [2.51, 7.41, 37.01], [-0.6, 5.21, 37.01], [-3.75, 7.41, 36.99], [-0.62, 14.09, 36.99], [-1.19, 15.8, 36.95], [-3.18, 5.7, 36.95], [-4.11, 11.22, 36.82], [-0.26, 10.28, 36.82], [-2.5, 8.66, 36.64], [-1.87, 12.84, 36.65], [-1.88, 3.42, 36.17], [3.79, 9.2, 36.17], [5.66, 8.53, 35.99], [2.52, 4.09, 35.99], [2.52, 12.97, 35.99], [-0.62, 8.53, 35.99], [0.65, 13.64, 35.81], [-5.02, 7.86, 35.81], [1.27, 8.42, 35.36], [0.64, 4.22, 35.35], [2.89, 5.84, 35.2], [-0.96, 6.79, 35.19], [-0.03, 1.25, 35.0], [1.95, 11.38, 35.01], [-3.75, 9.67, 34.96], [-0.62, 11.84, 34.96], [2.52, 9.66, 34.99], [-0.59, 2.96, 35.0], [-1.29, 9.61, 34.56], [-3.2, 11.91, 34.47], [-3.34, 5.01, 34.35], [5.3, 7.59, 34.33], [0.96, 6.36, 33.93], [0.97, 15.15, 34.01], [-2.16, 6.31, 33.95], [4.11, 6.3, 33.98], [-3.36, 7.64, 33.65], [-1.01, 13.88, 33.54], [-1.21, 3.04, 33.35], [3.22, 9.58, 33.38], [2.69, 11.82, 32.83], [5.61, 9.71, 32.8], [-3.83, 11.87, 32.8], [-0.66, 9.64, 32.91], [-0.18, 11.37, 32.85], [-4.33, 10.1, 32.71], [2.91, 6.76, 32.74], [-0.91, 5.89, 32.73], [1.28, 4.31, 32.44], [0.54, 8.38, 32.63], [0.7, 16.69, 31.99], [1.24, 13.69, 32.06], [-0.58, 13.01, 31.86], [2.54, 8.55, 31.85], [-0.64, 4.19, 31.85], [-3.68, 8.39, 32.01], [-1.96, 9.23, 31.72], [-2.58, 12.29, 31.59], [-2.44, 4.18, 31.38], [4.4, 8.49, 31.33], [2.14, 10.28, 31.24], [-0.37, 2.42, 31.12], [-1.26, 14.52, 30.9], [-3.12, 6.96, 31.08], [2.54, 5.47, 30.84], [-0.53, 7.38, 30.83], [-3.68, 5.34, 31.02], [-0.74, 16.11, 31.17], [-0.01, 5.21, 30.31], [1.73, 7.43, 30.58], [-0.15, 11.98, 30.33], [-2.02, 10.81, 30.06], [1.05, 10.69, 29.99], [-0.21, 9.49, 29.56]], "relaxed_positions_A": [[-1.01, 15.54, 7.16], [-3.04, 11.18, 8.65], [3.23, 6.68, 8.5], [-0.76, 10.22, 8.07], [0.81, 3.15, 8.14], [0.6, 6.74, 8.93], [-2.41, 13.4, 9.54], [6.22, 8.94, 10.23], [0.17, 4.4, 10.31], [-3.9, 9.81, 10.49], [3.82, 7.94, 10.54], [2.46, 4.44, 11.46], [-0.67, 11.11, 11.67], [3.14, 6.66, 12.65], [-3.14, 11.1, 12.65], [-0.68, 14.58, 12.65], [0.68, 7.63, 12.65], [0.68, 2.22, 13.62], [-2.46, 8.88, 13.91], [0.0, 4.44, 14.87], [0.0, 0.0, 14.87], [2.46, 5.41, 14.87], [-2.46, 12.36, 14.87], [-3.82, 8.88, 15.84], [-0.68, 15.54, 16.13], [-3.14, 11.1, 17.09], [3.14, 6.66, 17.09], [-0.68, 10.14, 17.09], [0.68, 3.19, 17.09], [0.68, 6.66, 18.06], [-2.46, 13.32, 18.35], [0.0, 0.0, 19.31], [0.0, 4.44, 19.31], [-3.82, 9.85, 19.31], [3.82, 7.91, 19.31], [2.46, 4.44, 20.28], [-0.68, 11.1, 20.57], [3.14, 6.66, 21.53], [-3.14, 11.1, 21.53], [-0.68, 14.58, 21.53], [0.68, 7.63, 21.53], [0.68, 2.22, 22.5], [-2.46, 8.88, 22.79], [0.04, 4.41, 23.81], [-6.2, 8.84, 23.72], [2.46, 5.44, 23.78], [-2.47, 12.39, 23.78], [-3.8, 8.91, 24.75], [-0.73, 15.55, 24.96], [-3.14, 11.47, 26.07], [3.17, 6.9, 25.93], [-0.82, 10.16, 25.92], [0.68, 3.21, 26.08], [0.76, 6.48, 26.99], [-2.57, 12.97, 27.98], [6.02, 9.02, 28.04], [-0.58, 4.49, 28.69], [-4.02, 9.22, 28.8], [3.84, 7.83, 28.2], [0.21, 2.26, 29.43], [-1.01, 6.66, 7.16], [3.24, 11.18, 8.65], [-3.05, 6.68, 8.5], [-0.76, 1.34, 8.07], [0.81, 12.03, 8.14], [0.6, 15.62, 8.93], [-2.41, 4.52, 9.54], [-0.06, 8.94, 10.23], [0.17, 13.28, 10.31], [2.38, 9.81, 10.49], [-2.46, 7.94, 10.54], [2.46, 13.32, 11.46], [-0.67, 2.23, 11.67], [-3.14, 6.66, 12.65], [3.14, 11.1, 12.65], [-0.68, 5.69, 12.65], [0.68, 16.51, 12.65], [0.68, 11.1, 13.62], [3.82, 8.88, 13.91], [0.0, 13.32, 14.87], [0.0, 8.88, 14.87], [-3.82, 5.41, 14.87], [3.82, 12.36, 14.87], [2.46, 8.88, 15.84], [-0.68, 6.66, 16.13], [3.14, 11.1, 17.09], [-3.14, 6.66, 17.09], [-0.68, 1.25, 17.09], [0.68, 12.07, 17.09], [0.68, 15.54, 18.06], [-2.46, 4.44, 18.35], [0.0, 8.88, 19.31], [0.0, 13.32, 19.31], [2.46, 9.85, 19.31], [-2.46, 7.91, 19.31], [2.46, 13.32, 20.28], [-0.68, 2.22, 20.57], [-3.14, 6.66, 21.53], [3.14, 11.1, 21.53], [-0.68, 5.69, 21.53], [0.68, 16.51, 21.53], [0.68, 11.1, 22.5], [3.82, 8.88, 22.79], [-0.01, 13.32, 23.71], [-0.04, 8.84, 23.74], [-3.8, 5.42, 23.79], [-2.44, 3.48, 23.76], [2.43, 8.95, 24.68], [-0.63, 6.58, 25.05], [3.25, 11.09, 25.98], [-3.12, 6.7, 25.96], [-0.62, 1.25, 25.87], [0.66, 12.01, 25.83], [0.6, 15.58, 26.89], [-2.63, 4.34, 27.34], [0.02, 8.75, 27.77], [-0.25, 13.4, 27.71], [2.47, 9.75, 27.99], [-2.33, 7.62, 28.12], [1.89, 13.04, 28.96], [-3.28, 5.23, 50.46], [0.9, 6.51, 50.16], [-2.63, 6.5, 49.54], [-2.74, 8.26, 49.85], [-1.03, 3.3, 49.75], [3.64, 9.9, 49.87], [2.99, 12.09, 49.78], [-0.47, 1.23, 49.32], [-3.72, 12.0, 49.08], [-1.3, 9.33, 49.41], [-0.81, 11.01, 49.6], [-4.29, 10.44, 49.23], [2.69, 7.18, 49.28], [-0.96, 5.98, 49.08], [1.68, 4.57, 49.27], [0.14, 8.3, 49.43], [-5.6, 8.24, 48.61], [1.11, 13.0, 48.59], [-0.5, 12.23, 48.41], [2.97, 8.85, 48.57], [-0.77, 4.26, 48.25], [-3.85, 8.77, 48.37], [-1.98, 9.12, 47.78], [-2.37, 12.43, 48.11], [-2.59, 3.96, 47.75], [4.59, 8.88, 47.69], [2.18, 10.16, 47.54], [-0.22, 2.52, 47.46], [-1.15, 14.84, 47.45], [-3.48, 6.72, 47.85], [2.96, 5.63, 47.58], [-0.29, 7.55, 47.24], [2.24, 13.89, 47.51], [-0.46, 16.48, 47.43], [-0.0, 5.22, 46.9], [1.92, 7.49, 46.84], [-4.25, 9.41, 46.6], [-0.22, 11.87, 46.66], [4.09, 10.8, 46.31], [-2.2, 10.72, 46.16], [0.96, 1.92, 46.25], [1.01, 10.64, 46.3], [2.18, 3.13, 45.88], [-0.11, 9.37, 45.82], [0.09, 16.4, 45.73], [1.84, 14.04, 45.78], [-3.78, 7.42, 45.4], [-0.61, 14.15, 45.32], [2.56, 7.41, 45.22], [-0.62, 5.23, 45.27], [-1.24, 6.93, 45.25], [3.18, 5.71, 45.25], [2.18, 11.23, 45.08], [-0.25, 1.4, 45.08], [3.79, 8.67, 44.9], [-1.86, 3.97, 44.9], [-1.87, 12.31, 44.43], [-2.48, 9.21, 44.43], [-0.61, 8.54, 44.25], [2.53, 12.98, 44.25], [2.53, 4.1, 44.25], [5.67, 8.54, 44.25], [0.66, 4.77, 44.07], [1.27, 7.87, 44.07], [-5.0, 8.41, 43.6], [0.65, 13.11, 43.6], [-3.39, 5.85, 43.42], [-0.96, 15.67, 43.42], [-0.03, 10.15, 43.29], [-4.32, 11.37, 43.3], [2.55, 9.66, 43.23], [-0.62, 2.98, 43.23], [-3.76, 9.66, 43.25], [-0.6, 11.86, 43.25], [5.05, 9.6, 42.78], [3.16, 11.92, 42.78], [2.93, 5.0, 42.59], [-1.0, 7.64, 42.59], [0.96, 15.2, 42.18], [0.96, 6.32, 42.19], [4.09, 6.32, 42.19], [-2.17, 6.32, 42.19], [2.93, 7.63, 41.79], [-1.0, 5.01, 41.79], [-1.23, 11.91, 41.6], [-3.13, 9.61, 41.6], [-3.74, 11.86, 41.15], [-0.62, 9.66, 41.15], [2.52, 11.86, 41.13], [5.69, 9.66, 41.13], [-0.02, 2.49, 41.09], [1.95, 10.15, 41.09], [-3.38, 6.8, 40.96], [-0.97, 14.72, 40.96], [1.28, 13.12, 40.79], [-5.63, 8.4, 40.79], [0.66, 7.86, 40.31], [1.27, 4.78, 40.31], [-0.61, 4.1, 40.13], [-3.75, 8.54, 40.13], [-0.61, 12.98, 40.13], [2.53, 8.54, 40.13], [4.4, 9.22, 39.95], [3.8, 12.3, 39.95], [-2.49, 12.84, 39.48], [-1.86, 8.68, 39.48], [-4.11, 10.29, 39.3], [-0.24, 11.24, 39.31], [-1.19, 5.71, 39.17], [3.12, 6.93, 39.17], [2.53, 14.1, 39.11], [-0.6, 16.3, 39.11], [2.55, 5.22, 39.13], [-0.62, 7.42, 39.13], [0.01, 14.05, 38.66], [-4.37, 7.47, 38.66], [2.14, 9.45, 38.47], [-0.21, 3.19, 38.47], [-2.18, 10.76, 38.08], [4.1, 10.76, 38.07], [0.97, 10.76, 38.07], [0.95, 1.88, 38.07], [2.14, 12.08, 37.67], [-0.21, 0.56, 37.67], [0.02, 7.48, 37.48], [1.91, 5.16, 37.48], [2.52, 7.42, 37.03], [-0.6, 5.22, 37.03], [-3.74, 7.42, 37.01], [-0.62, 14.1, 37.01], [-1.18, 15.81, 36.97], [-3.17, 5.71, 36.97], [-4.1, 11.23, 36.84], [-0.25, 10.29, 36.84], [-2.49, 8.67, 36.66], [-1.86, 12.85, 36.66], [-1.87, 3.43, 36.19], [3.8, 9.21, 36.19], [5.67, 8.54, 36.01], [2.53, 4.1, 36.01], [2.53, 12.98, 36.01], [-0.61, 8.54, 36.01], [0.66, 13.65, 35.83], [-5.01, 7.87, 35.83], [1.28, 8.42, 35.37], [0.65, 4.23, 35.36], [2.9, 5.85, 35.21], [-0.95, 6.8, 35.21], [-0.02, 1.26, 35.02], [1.96, 11.39, 35.02], [-3.75, 9.69, 34.99], [-0.61, 11.85, 34.99], [2.53, 9.67, 35.01], [-0.59, 2.97, 35.02], [-1.28, 9.62, 34.58], [-3.19, 11.92, 34.48], [-3.33, 5.01, 34.37], [5.31, 7.61, 34.35], [0.97, 6.37, 33.95], [0.98, 15.16, 34.05], [-2.15, 6.31, 33.98], [4.12, 6.31, 34.0], [-3.34, 7.64, 33.68], [-1.0, 13.9, 33.54], [-1.2, 3.05, 33.36], [3.24, 9.59, 33.4], [2.7, 11.83, 32.85], [5.62, 9.71, 32.83], [-3.82, 11.88, 32.82], [-0.65, 9.66, 32.94], [-0.18, 11.39, 32.86], [-4.31, 10.11, 32.73], [2.92, 6.78, 32.76], [-0.91, 5.9, 32.75], [1.29, 4.32, 32.46], [0.55, 8.4, 32.65], [0.72, 16.71, 32.0], [1.25, 13.7, 32.07], [-0.56, 13.02, 31.87], [2.55, 8.56, 31.88], [-0.63, 4.21, 31.88], [-3.67, 8.4, 32.05], [-1.95, 9.24, 31.73], [-2.58, 12.31, 31.61], [-2.43, 4.2, 31.39], [4.41, 8.5, 31.34], [2.14, 10.28, 31.26], [-0.36, 2.41, 31.14], [-1.24, 14.52, 30.9], [-3.11, 6.98, 31.08], [2.56, 5.49, 30.87], [-0.52, 7.4, 30.86], [-3.66, 5.36, 31.05], [-0.73, 16.12, 31.2], [-0.01, 5.23, 30.33], [1.73, 7.44, 30.6], [-0.14, 11.98, 30.34], [-2.01, 10.83, 30.09], [1.04, 10.68, 30.02], [-0.21, 9.49, 29.57]], "largest_force_eV_per_A": 0.052}, "notes_on_the_results": {"warnings": ["The slab of ZnSe₂ carries a field, by which its levels are put 0.14 eV higher at the interface than in its middle. The values are less sure for that.", "Alone, the slab of ZnSe₂ has states deep in its gap, as a face that isn't fully reconstructed does. Its bare levels, the dipole and the work may therefore be far from a real surface's, and so may the line-up where the crystals hardly bond.", "In the slab of Y₃Al₅O₁₂, the elements' potentials have shifted from the bulk's by amounts that differ by 0.44 eV, and their mean places its edges.", "Y₃Al₅O₁₂'s bare levels, and so the dipole, are those of its partly filled plane, and may be far from a real surface's. So may the line-up, where the crystals hardly bond.", "The joined cell has rearranged, moving an atom of Se in ZnSe₂ by 3.1 Å, and another search could end elsewhere.", "The crystals have begun to react or mix, and the values include that. These atoms have lost at least half of their shortest bonds to their own crystal, and are bonded to the other: 1 Se of ZnSe₂ (from Zn to Y).", "Alone, the slab of ZnSe₂ has rearranged, moving an atom of Se by 3.1 Å. Its bare levels are that slab's, and the work is measured against it.", "Alone, the slab of Y₃Al₅O₁₂ has rearranged, moving an atom of O by 3.1 Å. Its bare levels are that slab's, and the work is measured against it.", "The joined cell is the search's own, and wasn't started again from the lower bare film, so it may not be the lowest. A lower one would have a higher work, and could have another line-up and dipole.", "The comparison with measurements had each search's own bare slabs and joined cell, so it doesn't test a work that is found this way."], "why_null": "Values of bare_ionisation_energy_eV and bare_electron_affinity_eV that aren't known to be sound are left out."}, "run_times": ["structure search with the learned potential PET-MAD and D3 (320 atoms): 1,582 s on 16 vCPUs (AMD EPYC).", "r²SCAN+rVV10 potentials and edges of a bulk crystal in our DFT code, 2 runs (12 to 80 atoms): 4 to 13 s each on 16 vCPUs (AMD EPYC).", "HSE06 band edges of a bulk crystal in our DFT code (12 atoms): 35 s on 16 vCPUs (Intel Xeon).", "HSE06 band edges of a bulk crystal in our DFT code (80 atoms): 28 s on 60 vCPUs (AMD EPYC).", "r²SCAN+rVV10 relaxation of a slab in our DFT code, 3 runs (120 to 320 atoms): 159 to 3,169 s each on 16 vCPUs (Intel Xeon).", "r²SCAN+rVV10 single point of a slab in our DFT code, 3 runs (120 to 320 atoms): 101 to 1,140 s each on 16 vCPUs (Intel Xeon).", "r²SCAN+rVV10 relaxation of the film that starts from the table's slab in our DFT code (200 atoms): 356 s on 16 vCPUs (Intel Xeon).", "r²SCAN+rVV10 single point of the film that starts from the table's slab in our DFT code (200 atoms): 112 s on 16 vCPUs (Intel Xeon).", "HSE06 band edges of ZnSe₂, at listed points and over the zone, in our DFT code (12 atoms): 25 s on 16 vCPUs (AMD EPYC).", "HSE06 band edges of Y₃Al₅O₁₂, at listed points and over the zone, in our DFT code (80 atoms): 61 s on 16 vCPUs (AMD EPYC)."]}